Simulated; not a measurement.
{"material": "Fd-3m La₂Zr₂O₇(110) on Fd-3m MgSc₂S₄(110)", "family": "junctions of semiconductors and insulators", "design": {"substrate": "MgSc2S4", "film": "La2Zr2O7", "fit": 1}, "method": "One abrupt interface between two stoichiometric slabs in vacuum, at 0 K, with the film strained to the substrate. Indices are on the axes of each space group's standard setting. Each crystal was relaxed beforehand in r²SCAN+rVV10 in VASP. The learned potential PET-MAD ranked its faces and endings, and with D3 chose the arrangement, and but for magnetic metals and some other magnets set the film's thinning and inner displacements and each slab's far face, which DFT holds as they are. r²SCAN+rVV10 in our DFT code (PAW, 480 eV, dipole correction) relaxed up to 6 Å on each side of the interface, and the same atoms of each slab alone, for up to three pairs of endings. The values are those of the pair with the highest work of separation less the cost of its two cuts, which is the potential's less what the bare slabs gain in DFT. Band edges are those of the unstrained bulk crystals in HSE06, plus any spin–orbit shift from r²SCAN in VASP, lined up by the atoms' potentials in each slab's middle, and followed to the interface along any field there.", "check_against_measurements": {"summary": "The valence offsets were compared with published measurements on 103 pairs, whatever face was measured, and the conduction offsets on 40, many of them derived from measured gaps. They were 0.91 and 0.93 eV off (root mean square). Half of the valence offsets were within 0.38 eV, but 19 missed by over 1 eV, and the worst by 3.9 eV. Sorted afterwards, those with a face that is said to be made neutral by a partly filled plane, or with a warning of a field, did no better than predicting no change, and those with a gap of over 6 eV were about 1.2 eV off. The work and the dipole are unchecked. About a fifth of the library was added after this comparison: most of its magnets, ordered alloys and semimetals, every crystal of over 24 atoms, and those with Pr, Nd or a noble gas.", "properties": {"valence offset": {"bar": "missed, with a mean error in a change of 0.92 eV, against a bar of 0.35 and 1.76 for predicting no change", "least_change_taken_as_resolved": "0.95 eV"}, "conduction offset": {"bar": "missed, with a mean error in a change of 0.70 eV, against a bar of 0.35 and 1.42 for predicting no change", "least_change_taken_as_resolved": "0.95 eV"}}}, "known_limit": "Our DFT code often warns that a k-mesh, which is shifted off Γ, lacks the crystal's symmetry. For 107 bulk crystals with that warning, the HSE06 gaps were within 0.1 eV of VASP's. Its effect on the slabs is untested.", "warnings": ["Nothing tests how far the two crystals would react in time, or whether this interface could be grown. Other faces, endings or oxygen contents can give very different values."], "caution": "Some of these results are doubtful; see the notes after them.", "substrate": {"formula": "MgSc2S4", "space_group": "Fd-3m", "lattice_lengths_A": [10.634, 10.634, 10.634], "face": "(110)", "cells_in_the_ending": 1, "outer_planes_before_relaxing": "ScS₂, Mg₂Sc₂S₄ at 2.0 Å (the cut goes through a plane of Sc₂S₄, and leaves it partly filled, with ScS₂)", "on_the_relaxed_bare_face": "each element's outermost atom lies at a depth of 0.0 Å for S, 0.5 Å for Sc and 1.8 Å for Mg", "hse06_gap_eV": 2.61, "r2scan_rvv10_gap_without_spin_orbit_coupling_eV": 1.96, "spin_orbit_coupling_included": false, "bare_ionisation_energy_eV": 6.82, "bare_electron_affinity_eV": 4.22}, "film": {"formula": "La2Zr2O7", "space_group": "Fd-3m", "lattice_lengths_A": [10.784, 10.784, 10.784], "face": "(110)", "cells_in_the_ending": 1, "outer_planes_before_relaxing": "O₂, LaZr at 0.3 Å, O₂ at 0.7 Å, La₂Zr₂O₆ at 2.2 Å (the cut goes through a plane of O₄, and leaves it partly filled, with O₂)", "on_the_relaxed_bare_face": "each element's outermost atom lies at a depth of 0.0 Å for O, 0.2 Å for La and 0.3 Å for Zr", "note": "The lattice lengths are the unstrained crystal's, and the bare levels the strained film's.", "hse06_gap_eV": 5.55, "r2scan_rvv10_gap_without_spin_orbit_coupling_eV": 4.49, "spin_orbit_coupling_included": true, "bare_ionisation_energy_eV": 6.63, "bare_electron_affinity_eV": 1.08}, "fit": "1 cell of La₂Zr₂O₇(110) on 1 of MgSc₂S₄(110), with [1-10] along [1-10], in 80.0 Å² and 180 atoms; the film is strained by −1.4% and −1.4% in the plane and +1.2% along its normal", "values": {"valence_offset_eV": -1.29, "conduction_offset_eV": 1.65, "work_of_separation_J_per_m2": 1.38, "shortest_distance_across_A": 1.97, "interface_dipole_eV": -1.48, "alignment": "straddling (type I), with the lower conduction edge in MgSc₂S₄ and the higher valence edge in MgSc₂S₄"}, "standard_errors": {}, "definitions": {"valence_offset_eV": "The film's valence edge less the substrate's.", "conduction_offset_eV": "The film's conduction edge less the substrate's.", "work_of_separation_J_per_m2": "The energy to part the interface into two relaxed slabs, with the film still strained.", "shortest_distance_across_A": "The shortest distance between an atom of the substrate and one of the film.", "interface_dipole_eV": "How far joining raises the film's levels against the substrate's, from where a common vacuum level puts them."}, "search": ["the learned potential PET-MAD, with D3's dispersion, relaxed 32 placings, and has a work of separation of 1.43 J/m² for this one", "MgSc₂S₄ ends, before relaxing and in one cell of its face, in ScS₂, Mg₂Sc₂S₄ at 2.0 Å (the cut goes through a plane of Sc₂S₄, and leaves it partly filled, with ScS₂)", "La₂Zr₂O₇ ends, before relaxing and in one cell of its face, in O₂, LaZr at 0.3 Å, O₂ at 0.7 Å, La₂Zr₂O₆ at 2.2 Å (the cut goes through a plane of O₄, and leaves it partly filled, with O₂)"], "other_endings": [], "bonding": "shortest distance across 1.97 Å (O–Sc, the film's atom first); contacts within 1.17 times their covalent radii and 0.7 Å of both atoms' shortest: O–Sc 5.0 per nm² at 1.97–2.06 Å, La–S 6.3 per nm² at 2.89–3.22 Å, Zr–S 5.0 per nm² at 2.90–3.12 Å, La–Mg 1.3 per nm² at 3.25 Å", "structure": {"cell_A": [[7.52, 0.0, 0.0], [0.0, 10.634, 0.0], [0.0, 0.0, 51.84]], "symbols": "S Sc S Mg Mg Sc Sc S S S S S S Sc Sc S S Mg Mg Sc Sc S S S S S S Sc Sc S S Mg Mg Sc Sc S S S S S S Sc Sc S S Mg Mg Sc Sc S S S S S S Sc Sc S S Mg Mg Sc Sc S S S S S Sc S O O La Zr O O La La Zr Zr O O O O O O O O O O La La Zr Zr O O O O La La Zr Zr O O O O O O O O O O La La Zr Zr O O O O La La Zr Zr O O O O O O O O O O La La Zr Zr O O O O La La Zr Zr O O O O O O O O O O La La Zr Zr O O O O La La Zr Zr O O O O O O O O La Zr O O", "substrate_atoms": 70, "positions_from_the_learned_potential_A": [[3.78, 6.37, 6.5], [3.76, 4.11, 7.02], [3.76, 1.55, 6.84], [3.76, 7.93, 8.33], [7.52, 5.18, 8.91], [2.06, 1.17, 8.68], [5.46, 1.18, 8.68], [5.6, 3.83, 8.64], [5.71, 9.4, 8.58], [1.92, 3.83, 8.64], [1.8, 9.39, 8.58], [3.76, 1.48, 10.45], [0.0, 1.29, 10.23], [0.0, 9.35, 10.35], [3.76, 4.07, 10.53], [3.76, 6.58, 10.56], [7.52, 6.78, 10.59], [0.0, 2.66, 12.34], [3.76, 0.0, 12.34], [5.64, 6.65, 12.34], [1.88, 6.65, 12.34], [1.77, 9.23, 12.34], [1.99, 4.07, 12.34], [5.75, 9.23, 12.34], [5.53, 4.07, 12.34], [0.0, 6.72, 14.11], [3.76, 6.57, 14.11], [3.76, 3.99, 14.22], [0.0, 9.3, 14.22], [0.0, 1.25, 14.34], [3.76, 1.41, 14.34], [3.76, 7.98, 16.1], [0.0, 5.32, 16.1], [1.88, 1.33, 16.1], [5.64, 1.33, 16.1], [5.53, 3.91, 16.1], [5.75, 9.38, 16.1], [1.99, 3.91, 16.1], [1.77, 9.38, 16.1], [3.76, 1.41, 17.87], [0.0, 1.25, 17.87], [0.0, 9.3, 17.98], [3.76, 3.99, 17.98], [3.76, 6.57, 18.09], [0.0, 6.72, 18.09], [7.52, 2.67, 19.74], [3.8, 0.07, 19.95], [5.66, 6.7, 19.85], [1.88, 6.73, 19.84], [1.81, 9.27, 19.82], [1.93, 4.13, 20.07], [5.8, 9.27, 19.9], [5.55, 4.09, 19.86], [0.03, 6.82, 21.62], [3.78, 6.52, 21.56], [3.89, 3.95, 21.84], [0.13, 9.38, 21.77], [0.3, 1.37, 21.73], [3.82, 1.46, 21.95], [3.99, 7.87, 23.46], [0.4, 4.58, 22.44], [1.9, 1.35, 23.94], [5.98, 1.48, 23.43], [5.8, 4.12, 23.51], [5.86, 9.48, 23.65], [2.18, 3.95, 23.96], [1.98, 9.39, 23.53], [4.5, 1.82, 25.36], [4.13, 4.25, 25.59], [4.05, 6.7, 25.73], [5.96, 0.68, 45.33], [1.84, 0.68, 45.34], [3.89, 9.8, 45.13], [0.14, 10.2, 45.0], [1.61, 8.68, 44.75], [6.2, 8.68, 44.75], [2.05, 2.04, 43.32], [5.75, 2.04, 43.33], [1.92, 7.44, 43.16], [5.88, 7.44, 43.17], [3.9, 0.39, 43.28], [0.14, 3.22, 43.18], [0.14, 6.47, 43.29], [3.9, 7.74, 43.62], [0.14, 0.24, 43.16], [3.9, 3.57, 43.23], [1.74, 8.7, 41.64], [2.33, 6.01, 41.69], [5.47, 6.01, 41.69], [6.05, 8.7, 41.64], [0.14, 4.65, 41.42], [3.9, 10.15, 41.19], [0.14, 10.05, 41.24], [3.9, 4.63, 41.42], [6.08, 0.68, 40.95], [5.45, 3.35, 40.93], [2.35, 3.34, 40.94], [1.71, 0.68, 40.95], [5.78, 7.34, 39.38], [2.02, 7.34, 39.38], [5.78, 2.02, 39.38], [2.02, 2.03, 39.38], [0.14, 5.99, 39.38], [3.9, 8.69, 39.38], [3.9, 1.15, 39.38], [0.14, 2.9, 39.38], [3.9, 5.53, 39.38], [0.14, 9.15, 39.38], [5.46, 3.35, 37.78], [6.1, 0.71, 37.78], [1.7, 0.7, 37.78], [2.33, 3.34, 37.77], [3.9, 10.0, 37.45], [0.14, 4.68, 37.45], [3.9, 4.68, 37.45], [0.14, 10.0, 37.45], [2.33, 6.02, 37.13], [1.71, 8.66, 37.13], [6.09, 8.66, 37.13], [5.46, 6.02, 37.12], [2.02, 2.02, 35.52], [5.78, 2.02, 35.52], [2.02, 7.34, 35.52], [5.78, 7.34, 35.52], [3.9, 0.68, 35.52], [0.14, 3.37, 35.52], [0.14, 6.47, 35.52], [3.9, 8.22, 35.52], [0.14, 0.21, 35.52], [3.9, 3.83, 35.52], [1.7, 8.66, 33.92], [2.34, 6.02, 33.92], [5.46, 6.02, 33.92], [6.09, 8.66, 33.91], [0.14, 4.68, 33.59], [3.9, 10.0, 33.59], [0.14, 10.0, 33.59], [3.9, 4.68, 33.59], [6.09, 0.7, 33.27], [5.46, 3.35, 33.27], [2.33, 3.35, 33.27], [1.7, 0.7, 33.26], [5.78, 7.34, 31.66], [2.02, 7.34, 31.66], [5.78, 2.02, 31.66], [2.02, 2.03, 31.66], [0.14, 5.99, 31.66], [3.9, 8.69, 31.66], [3.9, 1.15, 31.66], [0.14, 2.9, 31.67], [3.9, 5.53, 31.66], [0.14, 9.15, 31.66], [5.43, 3.33, 30.04], [6.11, 0.69, 30.1], [1.67, 0.68, 30.08], [2.41, 3.31, 30.04], [3.87, 10.04, 29.81], [0.13, 4.75, 29.58], [3.9, 4.68, 29.68], [0.14, 10.01, 29.71], [2.31, 5.98, 29.39], [1.64, 8.6, 29.47], [6.11, 8.63, 29.51], [5.45, 6.02, 29.35], [2.02, 2.03, 27.78], [5.82, 2.02, 27.98], [2.0, 7.39, 27.9], [5.8, 7.49, 27.88], [3.91, 0.61, 27.95], [0.14, 3.32, 27.86], [0.12, 6.58, 27.8], [3.87, 8.33, 28.09], [0.11, 0.34, 27.76], [3.94, 3.91, 27.59], [1.59, 8.75, 26.5], [6.14, 9.08, 26.66], [3.81, 9.74, 26.07], [0.22, 10.07, 25.83], [7.49, 1.16, 24.67], [2.01, 0.66, 25.86]], "relaxed_positions_A": [[3.78, 6.37, 6.5], [3.76, 4.11, 7.02], [3.76, 1.55, 6.84], [3.76, 7.93, 8.33], [7.52, 5.18, 8.91], [2.06, 1.17, 8.68], [5.46, 1.18, 8.68], [5.6, 3.83, 8.64], [5.71, 9.4, 8.58], [1.92, 3.83, 8.64], [1.8, 9.39, 8.58], [3.76, 1.48, 10.45], [0.0, 1.29, 10.23], [0.0, 9.35, 10.35], [3.76, 4.07, 10.53], [3.76, 6.58, 10.56], [7.52, 6.78, 10.59], [0.0, 2.66, 12.34], [3.76, 0.0, 12.34], [5.64, 6.65, 12.34], [1.88, 6.65, 12.34], [1.77, 9.23, 12.34], [1.99, 4.07, 12.34], [5.75, 9.23, 12.34], [5.53, 4.07, 12.34], [0.0, 6.72, 14.11], [3.76, 6.57, 14.11], [3.76, 3.99, 14.22], [0.0, 9.3, 14.22], [0.0, 1.25, 14.34], [3.76, 1.41, 14.34], [3.76, 7.98, 16.1], [0.0, 5.32, 16.1], [1.88, 1.33, 16.1], [5.64, 1.33, 16.1], [5.53, 3.91, 16.1], [5.75, 9.38, 16.1], [1.99, 3.91, 16.1], [1.77, 9.38, 16.1], [3.76, 1.41, 17.87], [0.0, 1.25, 17.87], [0.0, 9.3, 17.98], [3.76, 3.99, 17.98], [3.76, 6.57, 18.09], [0.0, 6.72, 18.09], [7.54, 2.67, 19.75], [3.8, 0.07, 19.97], [5.66, 6.71, 19.86], [1.89, 6.73, 19.84], [1.81, 9.27, 19.81], [1.96, 4.13, 20.04], [5.81, 9.28, 19.91], [5.56, 4.1, 19.86], [0.04, 6.83, 21.62], [3.78, 6.53, 21.56], [3.89, 3.95, 21.85], [0.15, 9.4, 21.8], [0.31, 1.37, 21.74], [3.84, 1.47, 21.95], [4.02, 7.85, 23.48], [0.38, 4.63, 22.52], [1.91, 1.35, 24.0], [5.99, 1.48, 23.45], [5.79, 4.13, 23.54], [5.87, 9.47, 23.66], [2.2, 3.97, 23.95], [2.01, 9.39, 23.54], [4.5, 1.81, 25.37], [4.1, 4.24, 25.63], [4.06, 6.69, 25.73], [5.95, 0.68, 45.38], [1.83, 0.68, 45.39], [3.88, 9.8, 45.18], [0.12, 10.2, 45.05], [1.59, 8.68, 44.8], [6.18, 8.68, 44.8], [2.04, 2.04, 43.37], [5.73, 2.04, 43.38], [1.91, 7.44, 43.21], [5.86, 7.44, 43.22], [3.88, 0.39, 43.33], [0.12, 3.22, 43.24], [0.12, 6.47, 43.34], [3.88, 7.74, 43.67], [0.13, 0.24, 43.21], [3.88, 3.57, 43.28], [1.73, 8.7, 41.69], [2.31, 6.01, 41.74], [5.45, 6.01, 41.74], [6.04, 8.7, 41.69], [0.12, 4.65, 41.47], [3.88, 10.15, 41.24], [0.12, 10.05, 41.29], [3.88, 4.63, 41.47], [6.07, 0.68, 41.0], [5.43, 3.35, 40.98], [2.33, 3.35, 40.99], [1.7, 0.68, 41.0], [5.76, 7.34, 39.43], [2.0, 7.34, 39.43], [5.76, 2.02, 39.43], [2.0, 2.03, 39.43], [0.12, 5.99, 39.43], [3.88, 8.69, 39.43], [3.88, 1.15, 39.43], [0.12, 2.9, 39.44], [3.88, 5.53, 39.43], [0.12, 9.15, 39.43], [5.45, 3.35, 37.83], [6.08, 0.71, 37.83], [1.69, 0.7, 37.83], [2.32, 3.34, 37.82], [3.88, 10.0, 37.5], [0.12, 4.68, 37.5], [3.88, 4.68, 37.5], [0.13, 10.0, 37.5], [2.32, 6.02, 37.18], [1.69, 8.66, 37.18], [6.08, 8.66, 37.18], [5.45, 6.02, 37.17], [2.0, 2.02, 35.57], [5.76, 2.03, 35.57], [2.0, 7.34, 35.57], [5.76, 7.34, 35.57], [3.88, 0.68, 35.57], [0.12, 3.37, 35.57], [0.12, 6.47, 35.57], [3.88, 8.22, 35.58], [0.12, 0.21, 35.57], [3.88, 3.83, 35.57], [1.69, 8.66, 33.97], [2.32, 6.02, 33.97], [5.45, 6.02, 33.97], [6.07, 8.66, 33.97], [0.12, 4.68, 33.64], [3.88, 10.0, 33.64], [0.12, 10.0, 33.64], [3.88, 4.68, 33.64], [6.08, 0.7, 33.32], [5.45, 3.35, 33.32], [2.32, 3.35, 33.32], [1.69, 0.7, 33.31], [5.76, 7.34, 31.71], [2.0, 7.34, 31.71], [5.76, 2.02, 31.71], [2.0, 2.03, 31.71], [0.12, 5.99, 31.71], [3.88, 8.69, 31.71], [3.88, 1.15, 31.71], [0.12, 2.9, 31.72], [3.88, 5.53, 31.71], [0.12, 9.15, 31.71], [5.41, 3.33, 30.08], [6.1, 0.69, 30.14], [1.66, 0.69, 30.12], [2.39, 3.32, 30.09], [3.88, 10.03, 29.85], [0.12, 4.73, 29.65], [3.89, 4.7, 29.74], [0.12, 10.01, 29.78], [2.3, 5.98, 29.43], [1.63, 8.61, 29.5], [6.09, 8.63, 29.54], [5.44, 6.02, 29.41], [2.0, 2.0, 27.89], [5.79, 2.02, 28.02], [1.98, 7.39, 27.95], [5.79, 7.47, 27.91], [3.91, 0.6, 27.98], [0.13, 3.31, 27.91], [0.1, 6.58, 27.84], [3.85, 8.31, 28.12], [0.09, 0.33, 27.8], [3.92, 3.91, 27.61], [1.58, 8.73, 26.51], [6.13, 9.05, 26.68], [3.81, 9.74, 26.11], [0.22, 10.07, 25.88], [7.5, 1.15, 24.68], [2.0, 0.66, 25.9]], "largest_force_eV_per_A": 0.016}, "notes_on_the_results": {"warnings": ["MgSc₂S₄'s bare levels, and so the dipole, are those of its partly filled plane, and may be far from a real surface's. So may the line-up, where the crystals hardly bond.", "La₂Zr₂O₇'s bare levels, and so the dipole, are those of its partly filled plane, and may be far from a real surface's. So may the line-up, where the crystals hardly bond.", "The joined cell has rearranged, moving an atom of Mg in MgSc₂S₄ by 1.4 Å and an atom of O in La₂Zr₂O₇ by 1.8 Å, and another search could end elsewhere."]}, "run_times": ["structure search with the learned potential PET-MAD and D3 (180 atoms): 693 s on 16 vCPUs (AMD EPYC).", "r²SCAN+rVV10 potentials and edges of a bulk crystal in our DFT code, 2 runs (14 to 22 atoms): 9 to 10 s each on 16 vCPUs (AMD EPYC).", "HSE06 band edges of a bulk crystal in our DFT code (14 atoms): 12 s on 16 vCPUs (AMD EPYC).", "HSE06 band edges of a bulk crystal in our DFT code (22 atoms): 13 s on 60 vCPUs (AMD EPYC).", "r²SCAN+rVV10 relaxation of a slab in our DFT code, 3 runs (70 to 180 atoms): 44 to 465 s each on 16 vCPUs (AMD EPYC).", "r²SCAN+rVV10 single point of a slab in our DFT code, 3 runs (70 to 180 atoms): 35 to 241 s each on 16 vCPUs (AMD EPYC)."]}